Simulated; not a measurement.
{"formula": "FeTi6S12", "space_group": "C2/m", "property": "Bader charges", "method": {"name": "r²SCAN, with Bader's analysis of the density", "program": "our DFT code", "known_error": "In our tests on over 100 crystals, our DFT code's and VASP's mean charges of an element differed by 0.01 e in the median, and by about 0.3 e at most, in perchlorates, where our DFT code's match a calculation with all the electrons."}, "notes": ["Sites are numbered by element in the order of the structure's list, and are given only where an element's atoms differ by 0.05 e or more.", "A Bader charge is not an oxidation state: in a salt it's usually smaller, and in an alloy it also counts how the atoms share the space.", "Our own script averages the atoms' charges, and gives any maximum of the density on a bond between two like atoms of a non-metal or metalloid to those atoms.", "Electrons between the atoms, as in an electride, count as an atom's unless the density has a maximum there.", "The remaining notes are on the crystal's structure and ground state.", "Without a U, r²SCAN can turn an insulating sulfide or selenide with moments into a metal, as r²SCAN did GaV₄S₈ in our tests, though most such metals had no gap in HSE06 either.", "r²SCAN can give a metal moments that are too large, or that the real one lacks, and can choose the wrong order."], "values": {"mean_charges_e": {"Fe": 1.1, "Ti": 1.81, "S": -1.0}, "charges_of_unlike_sites_e": {"S1": -1.04, "S2": -0.96, "S3": -1.04, "S4": -0.95}, "mean_basin_volumes_Å3": {"Fe": 10.4, "Ti": 8.8, "S": 24.1}}, "structure": {"cell": {"a": 12.972, "b": 10.263, "c": 5.939, "beta": 116.95}, "sites": [["Fe", "2a", 0, 0, 0], ["Ti", "4i", 0.2515, 0, 0.252], ["Ti", "8j", 0.2495, 0.3329, 0.2561], ["S", "4i", 0.1243, 0, 0.4584], ["S", "4i", 0.369, 0, 0.0323], ["S", "8j", 0.1259, 0.1684, 0.9607], ["S", "8j", 0.1279, 0.3336, 0.4621]], "relaxed_in": "r²SCAN", "starting_structure": "a guess, made by putting other elements into another crystal's structure, and relaxing or resizing it with learned potentials"}, "ground_state": {"method": "r²SCAN", "program": "our DFT code", "energy_above_hull_meV_per_atom": 0, "magnetic_order": "ferromagnetic"}, "run_times": {"this_property": ["Our DFT code, r²SCAN single point with Bader charges (19 atoms, 704 k-points, spin-polarised): 3.5 min on 16 vCPUs (AMD EPYC)."]}}